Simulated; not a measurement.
{"property": "nucleation of a metal on a surface: a small cluster, flat against heaped", "metal": "Mn", "atoms": 3, "substrate": "α-cristobalite SiO₂(101) with 4.9 F per nm²", "series": ["Mn clusters on α-cristobalite SiO₂(101) with 4.9 F per nm², by the number of atoms", "Clusters of 3 atoms on α-cristobalite SiO₂(101) with 4.9 F per nm², by the metal", "Clusters of 3 Mn atoms, by the substrate"], "slab": "The slab was cut from the bulk crystal, with two sheets of tetrahedra. Its lowest layers are held at the bulk's places, and their cut bonds are capped with H. Its top was annealed with the learned potential PET-MAD-S 1.6, and r²SCAN+rVV10 then chose among several forms. Its cell has 104 atoms.", "method": "Plane-wave PAW DFT, with a dipole correction, a 2×2 k-mesh and 0.03 eV of Gaussian smearing, from which the energies are extrapolated to none. r²SCAN+rVV10 (cutoff 570 eV) chose the structures. PBEsol (510 eV) and rev-vdW-DF2 (510 eV) relaxed those again wherever they give a value, with no wider search. All are on r²SCAN+rVV10's lattice. In the DFT code each final energy had a search for lower electronic states with collinear spins, which doesn't try every magnetic order. There is no spin–orbit, zero-point or thermal term, and no vibrations were calculated. The free atom is in each method's lowest state, which needn't be the real atom's.", "search": "The learned potentials PET-MAD-S v1.6.0 and PET-OMat-S v1.0.0 (with D3) and a third one relaxed 370 random, grown and altered starts, and any that split or came within 4.3 Å of its periodic image was dropped. r²SCAN+rVV10 at 450 eV on a 1×1 k-mesh shifted off Γ began to relax 25 of their low structures, and went on with 4, of which 2 had the full settings. A potential also chose some of the relaxations' steps, but every structure here ends on DFT's own forces (at most 0.06 eV/Å, or 0.08 in the other relaxed methods).", "definitions": "A cluster is heaped if an atom sits on top of others, or stands over 1.2 Å above one and clearly further from the slab, so an upright one counts. Any other is called flat, and can be tilted, puckered or even three-dimensional. Either may be a saddle. One under which a bond of the slab has parted counts apart, as reacted. Reactions, alloying and defects weren't searched for. But for their difference, the energies are of the lower of flat and heaped, and a positive binding is a gain.", "known_errors": "This method missed our own marks against measurements. In r²SCAN+rVV10, dimers' binding on metals had a median error of 47% (0.09 eV; always guessing the measured median gives 34%), too strong in 6 of 14, with the right sign in 10 of 11 changes over 0.1 eV. Lone atoms' binding, nearly all on metals, had a median error of 26% (0.53 eV; always guessing the measured median gives 15%), too strong in 21 of 26, with the right sign in 48 of 62 changes over 0.1 eV. Whether the flat cluster of six is the lower gave the observed wetting in 50 of 59 pairs, and wrongly said 'wets' in 9 and 'does not wet' in 0, while guessing that metals alone are wetted gets 50. No nitride, silica or passivated face was among these. A search of twice the effort from another seed, on 25 random pairs of this sort, ended over 0.1 eV lower for 8 of 129 structures and as much higher for 1 (by at most 1.2 eV, or 11% of that one's binding against free atoms). It found 6 forms that the first hadn't, and missed 3. With a denser mesh (and a metal one layer thicker) or a wider sheet, the binding per atom of 12 clusters of four against free atoms moved by at most 0.09 eV (2%). Heaped less flat moved by at most 0.11 eV (10% of its mean size), but for one case whose new search missed the lowest heap, by 2.0 eV.", "doubts": ["Some of these results are doubtful; see the notes after them."], "note": "Its flat form's atoms differ in height by 1.1 Å, so that form isn't a level layer.", "energies_eV": {"heaped less flat, for the whole cluster (positive if flat is lower)": {"r²SCAN+rVV10": -0.7, "PBEsol": -1.34, "rev-vdW-DF2": -0.9}, "binding per atom, against lone adatoms": {"r²SCAN+rVV10": 0.86, "PBEsol": 1.29, "rev-vdW-DF2": 0.91}, "binding of the last atom, against a lone adatom": {"r²SCAN+rVV10": 1.5, "PBEsol": 2.16, "rev-vdW-DF2": 1.71}, "binding per atom, against free atoms": {"r²SCAN+rVV10": 1.01, "PBEsol": 1.35, "rev-vdW-DF2": 1.04}}, "agreement_on_the_sign": {"heaped less flat, for the whole cluster (positive if flat is lower)": "all 3 methods agree", "binding per atom, against lone adatoms": "all 3 methods agree"}, "structures_in_r²SCAN+rVV10": {"surface_cell_ang": [[12.86, 0.0], [-2.05, 12.69]], "flat": {"shape": "planar", "raised_atoms": 0, "distances_between_neighbours_ang": [2.76, 2.78, 2.79], "each_atom's_nearest_in_the_slab_ang": ["F 2.71", "F 3.44", "O 3.53"], "heights_over_the_clean_slab's_highest_atom_but_H_ang": [2.45, 1.39, 1.86], "largest_move_of_a_slab_atom_but_H_ang": 0.1, "bader_charge_e": 0.15, "atoms'_Hirshfeld_moments_muB": [5.0, 4.9, 4.9], "moment_of_the_cell_muB": 15.0, "highest_filled_and_lowest_empty_level_on_the_mesh_from_the_vacuum_eV": [-3.86, -2.98], "binding_within_the_cluster_lifted_off_and_frozen_eV": 1.97, "binding_of_that_frozen_cluster_to_the_slab_eV": 0.35, "distance_to_its_periodic_image_ang": 10.4, "atoms_from_its_middle_ang": ["Mn -1.17 -0.96 0.55", "Mn 1.38 -0.63 -0.51", "Mn -0.20 1.59 -0.04"], "nearest_slab_atoms_ang": ["F -2.28 -1.18 -1.92"]}, "heaped": {"shape": "planar", "raised_atoms": 1, "distances_between_neighbours_ang": [2.54, 2.56, 2.67], "each_atom's_nearest_in_the_slab_ang": ["F 2.02", "O 2.06", "F 3.92"], "heights_over_the_clean_slab's_highest_atom_but_H_ang": [0.9, 0.45, 2.56], "largest_move_of_a_slab_atom_but_H_ang": 1.64, "bader_charge_e": 1.24, "atoms'_Hirshfeld_moments_muB": [4.7, 4.6, -4.6], "moment_of_the_cell_muB": 5.0, "highest_filled_and_lowest_empty_level_on_the_mesh_from_the_vacuum_eV": [-4.01, -3.35], "binding_within_the_cluster_lifted_off_and_frozen_eV": 1.81, "binding_of_that_frozen_cluster_to_the_slab_eV": 1.21, "distance_to_its_periodic_image_ang": 11.0, "atoms_from_its_middle_ang": ["Mn -1.32 -0.65 -0.40", "Mn 0.70 1.03 -0.85", "Mn 0.62 -0.38 1.25"], "nearest_slab_atoms_ang": ["F -2.49 -0.42 -2.04", "O 0.28 1.94 -2.66", "Si -1.19 0.84 -2.54", "F -1.18 -3.29 -1.75", "O 1.39 -1.29 -3.16", "Si 1.20 2.71 -3.73"]}}, "lone_adatom": {"binding_against_the_free_atom_eV": {"r²SCAN+rVV10": 0.15, "PBEsol": 0.06, "rev-vdW-DF2": 0.14}, "in_r²SCAN+rVV10": {"each_atom's_nearest_in_the_slab_ang": ["F 3.74"], "heights_over_the_clean_slab's_highest_atom_but_H_ang": [1.7], "largest_move_of_a_slab_atom_but_H_ang": 0.02, "bader_charge_e": 0.08, "atoms'_Hirshfeld_moments_muB": [5.0], "moment_of_the_cell_muB": 5.0, "highest_filled_and_lowest_empty_level_on_the_mesh_from_the_vacuum_eV": [-4.7, -2.9]}}, "free_atom's_unpaired_electrons": {"r²SCAN+rVV10": 5.0, "PBEsol": 5.0, "rev-vdW-DF2": 5.0, "HSE06+D3(BJ)": 5.0}, "clean_slab_in_r²SCAN+rVV10": {"band_edges_from_the_vacuum_on_a_2x2_mesh_through_Gamma_eV": [-9.39, -2.32]}, "other_runs": "Those of the lone adatom, the clean slab and the other references are in this pair's record of two atoms, and each smaller cluster's in its own.", "notes_on_the_results": {"doubts": ["With 2 Mn a reacted structure lies lower in r²SCAN+rVV10, so the intact ones that the energies use are only metastable."]}, "run_times": ["relaxations with a learned potential, and not DFT, 4 runs (107 atoms): 1 to 9 s each on one shared H100.", "search for a cluster's structures on the learned potential PET-MAD-S v1.6.0 (107 atoms): 705 s on 8 vCPUs (AMD EPYC).", "search for a cluster's structures on the learned potential PET-OMat-S v1.0.0 (107 atoms): 824 s on 8 vCPUs (AMD EPYC).", "r²SCAN+rVV10 points of a first look at a cluster, in the DFT code, 13 runs (107 atoms): 187 to 782 s each on 8 vCPUs (AMD EPYC, AMD EPYC 9755, Intel Xeon).", "r²SCAN+rVV10 points of a first look at a cluster (first steps chosen on PET-MAD-S v1.6.0, corrected to them), in the DFT code, 4 runs (107 atoms): 417 to 2,112 s each on 8 vCPUs (AMD EPYC, Intel Xeon).", "r²SCAN+rVV10 points of a first look at a cluster (first steps chosen on PET-OMat-S v1.0.0, corrected to them), in the DFT code, 8 runs (107 atoms): 240 to 798 s each on 8 vCPUs (AMD EPYC, AMD EPYC 9755, Intel Xeon).", "r²SCAN+rVV10 points that relax a cluster, in the DFT code, 4 runs (107 atoms): 402 to 1,408 s each on 8 vCPUs (AMD EPYC, AMD EPYC 9755).", "r²SCAN+rVV10 points that relax a cluster, with the search for lower states, in the DFT code, 2 runs (107 atoms): 734 to 1,002 s each on 16 vCPUs (Intel Xeon, Intel Xeon 6975P-C).", "PBEsol points that relax a cluster, with the search for lower states, in the DFT code, 2 runs (107 atoms): 397 to 944 s each on 16 vCPUs (Intel Xeon).", "rev-vdW-DF2 points that relax a cluster, with the search for lower states, in the DFT code, 2 runs (107 atoms): 285 to 353 s each on 16 vCPUs (AMD EPYC).", "r²SCAN+rVV10 single points of a cluster lifted off its slab, with the search for lower states, in the DFT code, 2 runs (3 atoms): 327 to 389 s each on 8 vCPUs (AMD EPYC 9755, Intel Xeon)."]}